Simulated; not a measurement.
{"property": "nucleation of a metal on a surface: a small cluster", "metal": "Nb", "atoms": 2, "substrate": "Si(111), with one H on each top Si atom", "series": ["Nb clusters on Si(111), with one H on each top Si atom, by the number of atoms", "Clusters of 2 atoms on Si(111), with one H on each top Si atom, by the metal", "Clusters of 2 Nb atoms, by the substrate"], "slab": "The slab was cut from the bulk crystal, with 3 bilayers and an H-capped back. The lowest bilayer and its H are held. Its cell has 72 atoms.", "method": "Plane-wave PAW DFT, with a dipole correction, a 2×2 k-mesh and 0.03 eV of Gaussian smearing, from which the energies are extrapolated to none. r²SCAN+rVV10 (cutoff 510 eV) chose the structures. PBEsol (510 eV) and rev-vdW-DF2 (510 eV) relaxed those again wherever they give a value, with no wider search. All are on r²SCAN+rVV10's lattice. HSE06+D3(BJ) (510 eV) gives single points on r²SCAN+rVV10's structures. In the DFT code each final energy had a search for lower electronic states with collinear spins, which doesn't try every magnetic order. There is no spin–orbit, zero-point or thermal term, and no vibrations were calculated. The free atom is in each method's lowest state, which needn't be the real atom's.", "search": "The learned potentials PET-MAD-S v1.6.0 and PET-OMat-S v1.0.0 (with D3) and a third one relaxed 486 random, grown and altered starts, some of them as deep as the lone adatom, and any that split or came within 4.3 Å of its periodic image was dropped. r²SCAN+rVV10 at 450 eV on a 1×1 k-mesh shifted off Γ began to relax 15 of their low structures, and went on with 8, of which 3 had the full settings. A potential also chose some of the relaxations' steps, but every structure here ends on DFT's own forces (at most 0.06 eV/Å, or 0.08 in the other relaxed methods). The lone adatom was relaxed from a structure that another search had found.", "definitions": "On the learned potentials most of this metal's clusters break bonds of this surface, so flat and heaped ones aren't compared. The energies are of the lowest structure that was met by relaxing clusters onto the surface, and include any reaction, so the binding against free atoms is only a lower bound. A positive binding is a gain.", "known_errors": "This method missed our own marks against measurements. In r²SCAN+rVV10, dimers' binding on metals had a median error of 47% (0.09 eV; always guessing the measured median gives 34%), too strong in 6 of 14, with the right sign in 10 of 11 changes over 0.1 eV. Lone atoms' binding, nearly all on metals, had a median error of 26% (0.53 eV; always guessing the measured median gives 15%), too strong in 21 of 26, with the right sign in 48 of 62 changes over 0.1 eV. Whether the flat cluster of six is the lower gave the observed wetting in 50 of 59 pairs, and wrongly said 'wets' in 9 and 'does not wet' in 0, while guessing that metals alone are wetted gets 50. No nitride, silica or passivated face was among these. A search of twice the effort from another seed, on 5 random pairs of this sort, ended over 0.1 eV lower for 3 of 10 structures and as much higher for 1 (by at most 0.6 eV, or 4% of that one's binding against free atoms).", "doubts": ["Some of these results are doubtful; see the notes after them."], "energies_eV": {"binding per atom, against lone adatoms": {"r²SCAN+rVV10": 0.64, "PBEsol": 0.67, "rev-vdW-DF2": 0.73, "HSE06+D3(BJ)": 0.66}, "energy per atom over the bulk metal": {"r²SCAN+rVV10": 1.99, "PBEsol": 1.43, "rev-vdW-DF2": 2.0}, "binding per atom, against free atoms": {"r²SCAN+rVV10": 4.77, "PBEsol": 6.27, "rev-vdW-DF2": 5.35, "HSE06+D3(BJ)": 5.08}}, "agreement_on_the_sign": {"binding per atom, against lone adatoms": "all 4 methods agree"}, "structures_in_r²SCAN+rVV10": {"surface_cell_ang": [[11.53, 0.0], [-5.77, 9.99]], "lowest": {"shape": "a line", "distances_between_neighbours_ang": [3.02], "each_atom's_nearest_in_the_slab_ang": ["Si 2.54, Si 2.56, Si 2.58, Si 2.61, Si 2.64, Si 2.66", "Si 2.54, Si 2.56, Si 2.58, Si 2.61, Si 2.64, Si 2.66"], "heights_over_the_clean_slab's_highest_atom_but_H_ang": [-4.45, -4.45], "slab_bonds_parted": {"Si–Si": 1}, "largest_move_of_a_slab_atom_but_H_ang": 1.35, "bader_charge_e": 1.66, "atoms'_Hirshfeld_moments_muB": [0.0, 0.0], "moment_of_the_cell_muB": 0.0, "highest_filled_and_lowest_empty_level_on_the_mesh_from_the_vacuum_eV": [-4.36, -4.04], "binding_within_the_cluster_lifted_off_and_frozen_eV": 1.44, "binding_of_that_frozen_cluster_to_the_slab_eV": 8.09, "distance_to_its_periodic_image_ang": 8.5, "atoms_from_its_middle_ang": ["Nb -0.76 1.31 0.00", "Nb 0.76 -1.31 0.00"], "nearest_slab_atoms_ang": ["Si -1.13 -2.91 0.59", "Si -3.08 0.48 0.60", "Si 0.73 0.42 1.89", "Si 0.93 0.54 -1.80", "Si 0.93 -1.68 -2.58", "Si -1.00 1.64 -2.58", "Si 0.92 2.79 1.40", "Si 2.88 -0.59 1.40", "Si -1.32 -0.76 1.57", "Si 2.90 -2.82 0.59", "Si -0.99 3.93 0.59", "Si -1.00 -2.79 -1.80", "Si -2.92 0.54 -1.80", "Si -2.91 2.76 1.37", "Si 0.94 -3.90 1.37", "Si 2.85 -2.79 -1.80", "Si -1.00 3.86 -1.80"]}}, "states_in_HSE06+D3(BJ)": {"lowest": {"moment_of_the_cell_muB": 0.0, "highest_filled_and_lowest_empty_level_on_the_mesh_from_the_vacuum_eV": [-4.4, -3.9]}, "clean slab": {"band_edges_from_the_vacuum_on_a_3x3_mesh_through_Gamma_eV": [-5.15, -3.44]}}, "lone_adatom": {"binding_against_the_free_atom_eV": {"r²SCAN+rVV10": 4.12, "PBEsol": 5.6, "rev-vdW-DF2": 4.62, "HSE06+D3(BJ)": 4.41}, "in_r²SCAN+rVV10": {"each_atom's_nearest_in_the_slab_ang": ["Si 2.44, Si 2.45, Si 2.45, Si 2.45, Si 2.72, Si 2.74"], "heights_over_the_clean_slab's_highest_atom_but_H_ang": [-4.58], "largest_move_of_a_slab_atom_but_H_ang": 0.13, "bader_charge_e": 0.65, "atoms'_Hirshfeld_moments_muB": [0.2], "moment_of_the_cell_muB": 0.5, "work_function_eV": 4.19}}, "free_atom's_unpaired_electrons": {"r²SCAN+rVV10": 5.0, "PBEsol": 5.0, "rev-vdW-DF2": 5.0, "HSE06+D3(BJ)": 5.0}, "bulk_metal_cohesive_energy_eV": {"r²SCAN+rVV10": 6.76, "PBEsol": 7.7, "rev-vdW-DF2": 7.34}, "clean_slab_in_r²SCAN+rVV10": {"band_edges_from_the_vacuum_on_a_3x3_mesh_through_Gamma_eV": [-4.92, -3.63]}, "notes_on_the_results": {"doubts": ["The lone adatom lies 4.6 Å below the slab's highest atom but H, and so in the surface or a hollow of it.", "An atom of the lowest cluster lies 4.5 Å below the slab's highest atom but H, and so in the surface or a hollow of it.", "The cluster that the energies use lies wholly beneath the slab's top layer, so they say nothing of how the metal binds to this surface or wets it.", "On the learned potentials, bonds of the slab parted under 100% of the clusters of four that were let down on it. Such structures are many, so a lower one may well have been missed, for the lone adatom too.", "The program questioned the state or energy of the lone adatom in HSE06+D3(BJ) (gap_may_close), the free atom in PBEsol (fractionally_occupied_shell) and the free atom in rev-vdW-DF2 (fractionally_occupied_shell)."]}, "run_times": ["relaxations with a learned potential, and not DFT, 3 runs (73 to 74 atoms): 3 to 10 s each on one shared H100.", "search for a cluster's structures on the learned potential PET-MAD-S v1.6.0, 2 runs (73 to 74 atoms): 291 to 631 s each on 8 vCPUs (AMD EPYC).", "search for a cluster's structures on the learned potential PET-OMat-S v1.0.0, 2 runs (73 to 74 atoms): 301 to 560 s each on 8 vCPUs (AMD EPYC).", "r²SCAN+rVV10 points of a first look at a cluster, in the DFT code, 11 runs (73 to 74 atoms): 69 to 400 s each on 8 vCPUs (AMD EPYC, AMD EPYC 9755, Intel Xeon).", "r²SCAN+rVV10 points of a first look at a cluster (first steps chosen on PET-MAD-S v1.6.0, corrected to them), in the DFT code, 3 runs (73 to 74 atoms): 105 to 166 s each on 8 vCPUs (AMD EPYC).", "r²SCAN+rVV10 points of a first look at a cluster (first steps chosen on PET-OMat-S v1.0.0, corrected to them), in the DFT code (74 atoms): 174 s on 8 vCPUs (AMD EPYC).", "r²SCAN+rVV10 points that relax a cluster (first steps chosen on PET-OMat-S v1.0.0, corrected to them), in the DFT code (74 atoms): 87 s on 8 vCPUs (AMD EPYC).", "r²SCAN+rVV10 points that relax a cluster (first steps chosen on PET-MAD-S v1.6.0, corrected to them), in the DFT code, 2 runs (73 to 74 atoms): 97 to 462 s each on 8 vCPUs (AMD EPYC, Intel Xeon).", "r²SCAN+rVV10 points that relax a cluster, in the DFT code, 4 runs (73 to 74 atoms): 52 to 665 s each on 8 vCPUs (AMD EPYC 9755, Intel Xeon).", "r²SCAN+rVV10 points that relax a cluster, with the search for lower states (first steps chosen on PET-OMat-S v1.0.0, corrected to them), in the DFT code (74 atoms): 457 s on 16 vCPUs (AMD EPYC 9755).", "r²SCAN+rVV10 points that relax a cluster, with the search for lower states (first steps chosen on PET-MAD-S v1.6.0, corrected to them), in the DFT code (74 atoms): 602 s on 16 vCPUs (AMD EPYC).", "search for a cluster's structures at the lone adatom's depth, on the learned potential PET-MAD-S v1.6.0, 2 runs (74 atoms): 53 to 68 s each on 16 vCPUs (AMD EPYC, Intel Xeon).", "search for a cluster's structures at the lone adatom's depth, on the learned potential PET-OMat-S v1.0.0, 2 runs (74 atoms): 72 to 94 s each on 16 vCPUs (AMD EPYC).", "r²SCAN+rVV10 points of a first look at a cluster (first steps chosen on PET-MAD-S v1.6.0, corrected to them), in the DFT code, 3 runs (74 atoms): 20 to 30 s each on one H100.", "r²SCAN+rVV10 points of a first look at a cluster (first steps chosen on PET-OMat-S v1.0.0, corrected to them), in the DFT code, 3 runs (74 atoms): 18 to 28 s each on one H100.", "r²SCAN+rVV10 points that relax a cluster (first steps chosen on PET-MAD-S v1.6.0, corrected to them), in the DFT code, 2 runs (74 atoms): 22 to 25 s each on one H100.", "r²SCAN+rVV10 points that relax a cluster (first steps chosen on PET-OMat-S v1.0.0, corrected to them), in the DFT code, 2 runs (74 atoms): 19 to 20 s each on one H100.", "r²SCAN+rVV10 points that relax a cluster, with the search for lower states (first steps chosen on PET-OMat-S v1.0.0, corrected to them), in the DFT code (74 atoms): 41 s on one H100.", "PBEsol points that relax a cluster, with the search for lower states (first steps chosen on PET-OMat-S v1.0.0, corrected to them), in the DFT code (74 atoms): 41 s on one H100.", "rev-vdW-DF2 points that relax a cluster, with the search for lower states (first steps chosen on PET-OMat-S v1.0.0, corrected to them), in the DFT code (74 atoms): 31 s on one H100.", "HSE06+D3(BJ) single point of a cluster on its slab, with the search for lower states, in the DFT code, 2 runs (73 to 74 atoms): 38 to 43 s each on one H100.", "r²SCAN+rVV10 single points of a cluster lifted off its slab, with the search for lower states, in the DFT code (2 atoms): 23 s on one H100.", "r²SCAN+rVV10 relaxation of a clean slab (72 atoms): 62 s on 16 vCPUs (AMD EPYC).", "test of whether clusters break a slab's bonds, on the learned potential PET-MAD-S v1.6.0 (76 atoms): 287 s on 4 vCPUs (AMD EPYC).", "test of whether clusters break a slab's bonds, on the learned potential PET-OMat-S v1.0.0 (76 atoms): 165 s on 4 vCPUs (AMD EPYC).", "drawing of a cluster's random starts, 5 runs (73 to 75 atoms): 3 to 5 s each on 4 vCPUs (AMD EPYC).", "r²SCAN+rVV10 points that relax a cluster, with the search for lower states, in the DFT code (73 atoms): 356 s on 16 vCPUs (Intel Xeon).", "PBEsol relaxation of a clean slab, 2 runs (72 atoms): 11 to 63 s each on 16 vCPUs (AMD EPYC).", "PBEsol points that relax a cluster, with the search for lower states, in the DFT code (73 atoms): 125 s on 16 vCPUs (Intel Xeon 6975P-C).", "rev-vdW-DF2 relaxation of a clean slab, 2 runs (72 atoms): 18 to 55 s each on 16 vCPUs (AMD EPYC).", "rev-vdW-DF2 points that relax a cluster, with the search for lower states, in the DFT code, 2 runs (73 atoms): 167 to 560 s each on 16 vCPUs (AMD EPYC, Intel Xeon 6975P-C).", "HSE06+D3(BJ) single point of a cluster on its slab, with the search for lower states, in the DFT code (73 atoms): 287 s on 32 vCPUs (AMD EPYC).", "r²SCAN+rVV10 points that relax a cluster, with the search for lower states, in the DFT code, 3 runs (73 atoms): 15 to 24 s each on one H100.", "PBEsol points that relax a cluster, with the search for lower states, in the DFT code (73 atoms): 22 s on one H100.", "rev-vdW-DF2 points that relax a cluster, with the search for lower states, in the DFT code (73 atoms): 24 s on one H100.", "r²SCAN+rVV10 single point of a clean slab, with the search for lower states, in the DFT code (72 atoms): 60 s on 16 vCPUs (AMD EPYC).", "r²SCAN+rVV10 states of a free atom in the DFT code (1 atoms): 89 s on 8 vCPUs (AMD EPYC).", "r²SCAN+rVV10 relaxation of a bulk metal in the DFT code (1 atoms): 17 s on 8 vCPUs (AMD EPYC).", "r²SCAN+rVV10 single point of a clean slab, for its band edges, in the DFT code (72 atoms): 10 s on one H200.", "PBEsol single point of a clean slab, with the search for lower states, in the DFT code (72 atoms): 51 s on 16 vCPUs (AMD EPYC).", "PBEsol states of a free atom in the DFT code (1 atoms): 17 s on 8 vCPUs (AMD EPYC).", "PBEsol relaxation of a bulk metal in the DFT code (1 atoms): 14 s on 8 vCPUs (AMD EPYC).", "rev-vdW-DF2 single point of a clean slab, with the search for lower states, in the DFT code (72 atoms): 53 s on 16 vCPUs (AMD EPYC).", "rev-vdW-DF2 states of a free atom in the DFT code (1 atoms): 48 s on 8 vCPUs (AMD EPYC).", "rev-vdW-DF2 relaxation of a bulk metal in the DFT code (1 atoms): 13 s on 8 vCPUs (AMD EPYC).", "HSE06+D3(BJ) single point of a clean slab, with the search for lower states, in the DFT code (72 atoms): 27 s on one H200.", "HSE06+D3(BJ) states of a free atom in the DFT code (1 atoms): 251 s on 8 vCPUs (AMD EPYC).", "HSE06+D3(BJ) single point of a clean slab, for its band edges, in the DFT code (72 atoms): 11 s on one H100."]}